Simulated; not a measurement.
{"material": "Fm-3m Li₂Se(111) on R-3m SnSb₂Te₄(0001)", "family": "junctions of semiconductors and insulators", "design": {"substrate": "SnSb2Te4", "film": "Li2Se", "fit": 1}, "method": "One abrupt interface between two stoichiometric slabs in vacuum, at 0 K, with the film strained to the substrate. Indices are on the axes of each space group's standard setting. Each crystal was relaxed beforehand in r²SCAN+rVV10 in VASP. The learned potential PET-MAD ranked its faces and endings, and with D3 chose the arrangement, and but for magnetic metals and some other magnets set the film's thinning and inner displacements and each slab's far face, which DFT holds as they are. r²SCAN+rVV10 in our DFT code (PAW, 480 eV, dipole correction) relaxed up to 6 Å on each side of the interface, and the same atoms of each slab alone, for up to three pairs of endings. The values are those of the pair with the highest work of separation less the cost of its two cuts, which is the potential's less what the bare slabs gain in DFT. Band edges are those of the unstrained bulk crystals in HSE06, plus any spin–orbit shift from r²SCAN in VASP, lined up by the atoms' potentials in each slab's middle, and followed to the interface along any field there.", "check_against_measurements": {"summary": "The valence offsets were compared with published measurements on 103 pairs, whatever face was measured, and the conduction offsets on 40, many of them derived from measured gaps. They were 0.91 and 0.93 eV off (root mean square). Half of the valence offsets were within 0.38 eV, but 19 missed by over 1 eV, and the worst by 3.9 eV. Sorted afterwards, those with a face that is said to be made neutral by a partly filled plane, or with a warning of a field, did no better than predicting no change, and those with a gap of over 6 eV were about 1.2 eV off. The work and the dipole are unchecked. About a fifth of the library was added after this comparison: most of its magnets, ordered alloys and semimetals, every crystal of over 24 atoms, and those with Pr, Nd or a noble gas.", "properties": {"valence offset": {"bar": "missed, with a mean error in a change of 0.92 eV, against a bar of 0.35 and 1.76 for predicting no change", "least_change_taken_as_resolved": "0.95 eV"}, "conduction offset": {"bar": "missed, with a mean error in a change of 0.70 eV, against a bar of 0.35 and 1.42 for predicting no change", "least_change_taken_as_resolved": "0.95 eV"}}}, "known_limit": "Our DFT code often warns that a k-mesh, which is shifted off Γ, lacks the crystal's symmetry. For 107 bulk crystals with that warning, the HSE06 gaps were within 0.1 eV of VASP's. Its effect on the slabs is untested.", "warnings": ["Spin–orbit coupling may close or invert SnSb₂Te₄'s gap, which these edges don't allow for, so they may be out by a few tenths of an eV.", "Nothing tests how far the two crystals would react in time, or whether this interface could be grown. Other faces, endings or oxygen contents can give very different values."], "substrate": {"formula": "SnSb2Te4", "space_group": "R-3m", "lattice_lengths_A": [4.333, 4.333, 42.31], "face": "(0001)", "cells_in_the_ending": 1, "outer_planes_before_relaxing": "Te, Sb at 1.7 Å", "on_the_relaxed_bare_face": "each element's outermost atom lies at a depth of 0.0 Å for Te, 1.7 Å for Sb and 5.5 Å for Sn", "hse06_gap_eV": 0.22, "r2scan_rvv10_gap_without_spin_orbit_coupling_eV": 0.43, "spin_orbit_coupling_included": true, "bare_ionisation_energy_eV": 4.79, "bare_electron_affinity_eV": 4.58}, "film": {"formula": "Li2Se", "space_group": "Fm-3m", "lattice_lengths_A": [5.954, 5.954, 5.954], "face": "(111)", "cells_in_the_ending": 1, "outer_planes_before_relaxing": "Li, Se at 0.9 Å, Li at 1.7 Å", "on_the_relaxed_bare_face": "each element's outermost atom lies at a depth of 0.0 Å for Li and 0.6 Å for Se", "note": "The lattice lengths are the unstrained crystal's, and the bare levels the strained film's.", "hse06_gap_eV": 3.68, "r2scan_rvv10_gap_without_spin_orbit_coupling_eV": 3.4, "spin_orbit_coupling_included": true, "bare_ionisation_energy_eV": 5.13, "bare_electron_affinity_eV": 1.45}, "fit": "1 cell of Li₂Se(111) on 1 of SnSb₂Te₄(0001), with [1-10] along [1-210], in 16.3 Å² and 32 atoms; the film is strained by +2.9% and +2.9% in the plane and −0.9% along its normal", "values": {"valence_offset_eV": -0.52, "conduction_offset_eV": 2.94, "work_of_separation_J_per_m2": 0.29, "shortest_distance_across_A": 2.9, "interface_dipole_eV": -0.19, "alignment": "straddling (type I), with the lower conduction edge in SnSb₂Te₄ and the higher valence edge in SnSb₂Te₄"}, "standard_errors": {}, "definitions": {"valence_offset_eV": "The film's valence edge less the substrate's.", "conduction_offset_eV": "The film's conduction edge less the substrate's.", "work_of_separation_J_per_m2": "The energy to part the interface into two relaxed slabs, with the film still strained.", "shortest_distance_across_A": "The shortest distance between an atom of the substrate and one of the film.", "interface_dipole_eV": "How far joining raises the film's levels against the substrate's, from where a common vacuum level puts them."}, "search": ["the learned potential PET-MAD, with D3's dispersion, relaxed 32 placings, and has a work of separation of 0.43 J/m² for this one", "SnSb₂Te₄ ends, before relaxing and in one cell of its face, in Te, Sb at 1.7 Å", "Li₂Se ends, before relaxing and in one cell of its face, in Li, Se at 0.9 Å, Li at 1.7 Å"], "other_endings": [], "bonding": "shortest distance across 2.90 Å (Li–Te, the film's atom first); contacts within 1.17 times their covalent radii and 0.7 Å of both atoms' shortest: Li–Te 6.2 per nm² at 2.90 Å", "structure": {"cell_A": [[4.333, 0.0, 0.0], [-2.166, 3.752, 0.0], [0.0, 0.0, 60.48]], "symbols": "Te Sb Te Sn Te Sb Te Te Sb Te Sn Te Sb Te Li Se Li Li Se Li Li Se Li Li Se Li Li Se Li Li Se Li", "substrate_atoms": 14, "positions_from_the_learned_potential_A": [[2.17, 1.25, 7.14], [0.0, 0.01, 8.8], [-0.0, 2.5, 10.79], [2.17, 1.25, 12.66], [0.0, 0.0, 14.54], [-0.0, 2.5, 16.52], [2.17, 1.25, 18.17], [0.0, 0.0, 21.25], [0.0, 2.5, 22.91], [2.17, 1.25, 24.88], [0.0, 0.0, 26.76], [-0.0, 2.5, 28.63], [2.16, 1.24, 30.6], [4.32, 0.0, 32.25], [-0.06, 2.52, 53.34], [4.28, 0.01, 52.73], [2.11, 1.27, 51.87], [4.28, 0.01, 50.17], [2.11, 1.26, 49.32], [-0.06, 2.52, 48.5], [2.11, 1.27, 46.77], [-0.06, 2.52, 45.93], [4.28, 0.01, 45.1], [-0.06, 2.52, 43.37], [4.28, 0.01, 42.53], [2.11, 1.27, 41.69], [4.28, 0.01, 39.96], [2.11, 1.26, 39.15], [-0.06, 2.51, 38.3], [2.12, 1.27, 36.57], [-0.05, 2.52, 35.76], [4.28, 0.01, 35.08]], "relaxed_positions_A": [[2.17, 1.25, 7.14], [0.0, 0.01, 8.8], [-0.0, 2.5, 10.79], [2.17, 1.25, 12.66], [0.0, 0.0, 14.54], [0.0, 2.5, 16.52], [2.17, 1.25, 18.17], [0.0, 0.0, 21.25], [0.0, 2.5, 22.91], [2.17, 1.25, 24.88], [0.0, 0.0, 26.76], [0.01, 2.49, 28.65], [2.14, 1.26, 30.61], [4.35, -0.01, 32.25], [-0.05, 2.51, 53.4], [4.29, 0.01, 52.79], [2.12, 1.27, 51.92], [4.28, 0.01, 50.22], [2.11, 1.26, 49.37], [-0.05, 2.51, 48.56], [2.12, 1.26, 46.83], [-0.05, 2.51, 45.99], [4.28, 0.01, 45.15], [-0.05, 2.51, 43.42], [4.28, 0.01, 42.58], [2.12, 1.26, 41.75], [4.28, 0.01, 40.02], [2.12, 1.26, 39.18], [-0.05, 2.51, 38.34], [2.12, 1.26, 36.62], [-0.04, 2.51, 35.76], [4.29, 0.01, 35.15]], "largest_force_eV_per_A": 0.02}, "run_times": ["structure search with the learned potential PET-MAD and D3 (32 atoms): 55 s on 16 vCPUs (AMD EPYC).", "r²SCAN+rVV10 potentials and edges of a bulk crystal in our DFT code, 2 runs (3 to 7 atoms): 6 to 9 s each on 16 vCPUs (AMD EPYC).", "HSE06 band edges of a bulk crystal in our DFT code, 2 runs (3 to 7 atoms): 5 to 11 s each on 16 vCPUs (AMD EPYC).", "r²SCAN+rVV10 relaxation of a slab in our DFT code, 3 runs (14 to 32 atoms): 20 to 148 s each on 16 vCPUs (AMD EPYC, Intel Xeon).", "r²SCAN+rVV10 single point of a slab in our DFT code, 3 runs (14 to 32 atoms): 13 to 120 s each on 16 vCPUs (AMD EPYC, Intel Xeon)."]}